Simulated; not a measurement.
{"film": "amorphous Ga₂O₃", "defect": "one H in an oxygen vacancy", "series": "Single H atoms in oxygen vacancies in amorphous Ga₂O₃, from site to site", "method": "Plane-wave PAW DFT in our DFT code, at the one k-point (¼, ¼, ¼) and at the film's own fixed lattice. r²SCAN found the structures, with the middle of a smooth cutoff at 330 eV in the searches and then at 540 eV. HSE06, DD-PBE0 and HISS are single points at those structures, at 510 eV. DD-PBE0 has 1/ε∞ = 0.307 of exact exchange, by the film's calculated ε∞, and HISS is a double range-separated hybrid. An even number of electrons was relaxed without spin, and then tested for a lower magnetic state in r²SCAN, but in the hybrids only at saddles with a narrow gap. \"HSE06, relaxed\" is no single point, but has each structure converged again in HSE06. At each charge DFT relaxed starting structures about the site, and for a full shell that stayed there a learned potential proposed more. The lowest form at the site was taken, which needn't be the lowest in the cell. Where hops were searched, it then settled, step by step, into any lower minimum that it reaches with its electrons kept, either over less than 0.2 eV or, if that minimum is no hop away, by a way no higher than its lowest hop. Values are for the settled form unless they say otherwise. Only forms with the H on metal were searched, and a hydroxyl beside trapped electrons may lie lower. Further electrons count as the defect's if a metal within 4.2 Å of the H has a good share of them, so their trap may be a new bond beside it. Some starts at −1 moved metals or an O by 1 to 3 Å to make room for one, and how fast such a form arises is unknown. The learned potential followed up only the first round of those starts, and only where that gave a new or lower form. A hop moves an O or H by over 1.5 Å to another site, or changes what an H is bonded to. It keeps any trapped electrons at every minimum and saddle on its way, and in r²SCAN has a barrier back of at least 0.15 eV. Its barrier is r²SCAN's highest saddle over the start, with no zero-point energy or correction for images. Where it has several, those within 0.1 eV of that one were tested too, and some lower ones, as where its prefactor is large. Its rate adds the waiting time over any of them that lengthens the wait by a quarter or more in some method. An untested one may still be the slowest. A rate is along that one way, and counts no time in any minimum but the start. A hop's end may fall further. A single hop may be undone, so these aren't the activation energies of diffusion. Climbing-image nudged elastic bands (NEBs) ran towards the likeliest neighbouring minima. A saddle was sought at each hump, and any that converged was relaxed down both sides, until saddles, or NEBs with no hump, joined the two ends, or a few rounds had run. The lowest hops found are given, with each sort of end in turn. Rates are from harmonic transition-state theory with quantum modes and no thermal expansion, times Skodje and Truhlar's tunnelling factor for a parabolic barrier. A prefactor is one saddle's rate divided by exp(−barrier/kT), so it includes the zero-point energy, which the barrier leaves out. Every method's rate has r²SCAN's prefactor, in which any other mode within 15 cm⁻¹ of zero counts as 15. The modes are the whole cell's, at the lower cutoff. Structures and charges are r²SCAN's. In, Ga and Zn count as bonded to O within 2.65, 2.35 and 2.5 Å, and to H within 2.45, 2.2 and 2.25. A bond to O is broken or made if it passes that by 0.15 Å on both sides. Coordinates are in Å from the O, the vacant site, the H or the middle of two H.", "film's_making": "The film is modelled by 8 cubic, periodic and stoichiometric cells of 180 atoms, with no surface and no hydrogen of their own. A learned potential cooled each from a melt, at 10 K/ps from 1,900 to 700 K, at no pressure. r²SCAN relaxed the cells to zero pressure, though a cube keeps a shear stress of about 1 GPa, and aged them: it put a vacancy (neutral, and +2) or a proton at each O, or a hydride beside each metal atom, relaxed, undid that and relaxed again, and kept any form that was over 0.04 eV lower with no O–O or metal–metal bond. A wider search can still find lower ones. A sputtered or ALD film isn't made so, and its structure may differ.", "known_errors": "At 34 sites r²SCAN's search was repeated with twice the effort and another seed. Of their 50 lowest barriers, 37 stayed within 0.05 eV. The rest moved by a median of 24%, and three several-fold, mostly as the defect began in another form. At the full cutoff and with opposite finite differences, 12 hops' r²SCAN prefactors moved by 0.08 of a decade (root mean square; 20%), but the harmonic approximation itself wasn't tested. Converged again in cells eight times as large, in r²SCAN at the lower cutoff, 61 barriers moved by 0.10 eV (root mean square; 12% of their mean), and most where the defect rearranges the film widely. Nine more had saddles whose filled level lay over r²SCAN's conduction edge or within 0.3 eV of it, and at least four of those ionised. Even with their electrons kept at the defect, the nine fell by 25% on average (17% in HSE06 at those structures), and two by over 75%. At the same structures, 31 r²SCAN barriers differed in VASP by 0.05 eV (root mean square; 6%). Against the RPA at the same structures, 36 barriers of defects with H were on average 12% lower in r²SCAN, and 7 to 8% in HSE06 and DD-PBE0, while HISS's scattered by 12%. For 24 of bare vacancies, the root mean square difference was 5% in HSE06 and DD-PBE0, 10% in r²SCAN and 14% in HISS.", "lab_check": "We found no measured barrier or rate that is known to be this defect's, so these values are unchecked. Models of films' anneals and transistors' drift that were built on like calculations have missed their tests against measurements.", "cell": {"atoms": "Ga72 O108", "side_Å": 12.87, "film's_density_g/cm³": 5.26}, "site": "cell 5, site 112 (Ga3), an O that was chosen at random, apart from its cell's others", "charges": [{"charge": "+1", "start": {"vacant_O_site_in_the_perfect_film": {"its_metals_(and_how_many_O_each_has)": "Ga at 1.82 Å (4 O), Ga at 1.87 Å (5 O), Ga at 2.16 Å (5 O)", "Bader_charge_e": -1.32, "electron's_potential_energy_over_the_mean_at_O_eV": -0.09}, "hydrogen_is": "H on metal", "hydrogen": [{"nearest_O_Å": 2.457, "its_metals": "Ga at 1.54 Å (3 O)", "Bader_charge_e": -0.38}]}, "search": "36 relaxations at neighbouring places, 28 NEBs and 28 saddles", "hops": [{"hop": "H moves among the metals", "saddles_on_the_way": 1, "H_moves_Å": [2.12], "film's_change": {"furthest_move": "O by 0.92 Å", "move_over_0.5_Å": "2 O", "bonds_broken": "1 Ga–O", "bonds_made": "1 Ga–O"}, "saddle": {"its_unstable_mode_moves_most": "H", "hydrogen": [{"nearest_O_Å": 2.296, "its_metals": "Ga at 1.69 Å (4 O)", "Bader_charge_e": -0.45}], "atoms_within_3.5_Å_of_the_moving_H_xyz": "H 0.00 0.00 0.00; Ga 0.45 1.56 -0.47; Ga -2.24 -0.07 -0.25; O -1.31 1.23 -1.43; O 1.22 1.76 1.28; O -2.11 -1.77 0.42; O 2.43 -1.03 1.17; Ga -0.61 -2.81 0.55; Ga 2.76 0.68 1.53; O 1.99 2.10 -1.45; O -0.14 -1.05 -3.06; O 2.39 -1.37 -1.71; O -0.31 3.34 -0.35; O 0.19 -2.61 2.19; Ga 0.90 -2.41 -2.32; Ga -1.69 0.05 -3.02; O 0.42 -3.35 -0.82", "imaginary_wavenumber_cm⁻¹": 244}, "end": {"hydrogen_is": "H on metal", "hydrogen": [{"nearest_O_Å": 2.373, "its_metals": "Ga at 1.55 Å (4 O)", "Bader_charge_e": -0.37}]}, "end_over_the_start_eV": {"r²SCAN": 0.64, "HSE06": 0.66, "DD-PBE0": 0.69, "HISS": 0.74, "HSE06, relaxed": 0.66}, "barrier_eV": {"r²SCAN": 0.89, "HSE06": 0.91, "DD-PBE0": 0.95, "HISS": 1.04, "HSE06, relaxed": 0.92}, "barrier's_range_across_methods": {"eV": 0.16, "percent_of_their_mean": 17}, "zero-point_change_eV": -0.07, "rates": {"100 °C": {"prefactor_THz": 29.0, "log10_of_the_rate_per_second": {"r²SCAN": 1.5, "HSE06": 1.2, "DD-PBE0": 0.6, "HISS": -0.6, "HSE06, relaxed": 1.1}, "range_in_decades": 2.1, "H's_rate_over_D's": 1.6}, "250 °C": {"prefactor_THz": 19.0, "log10_of_the_rate_per_second": {"r²SCAN": 4.7, "HSE06": 4.5, "DD-PBE0": 4.1, "HISS": 3.2, "HSE06, relaxed": 4.5}, "range_in_decades": 1.5, "H's_rate_over_D's": 1.4}, "400 °C": {"prefactor_THz": 15.0, "log10_of_the_rate_per_second": {"r²SCAN": 6.5, "HSE06": 6.4, "DD-PBE0": 6.1, "HISS": 5.4, "HSE06, relaxed": 6.3}, "range_in_decades": 1.2, "H's_rate_over_D's": 1.3}}}, {"hop": "from H on metal to a hydroxyl", "saddles_on_the_way": 1, "H_moves_Å": [1.77], "film's_change": {"furthest_move": "O by 0.65 Å", "move_over_0.5_Å": "1 O and 1 Ga", "bonds_made": "2 Ga–O"}, "saddle": {"its_unstable_mode_moves_most": "H", "hydrogen": [{"nearest_O_Å": 1.193, "next_O_Å": 3.05, "between_those_O_Å": 2.94, "nearest_O's_metals": "Ga at 1.98 Å (4 O), Ga at 2.02 Å (4 O), Ga at 2.10 Å (4 O)", "Bader_charge_e": 0.31}], "atoms_within_3.5_Å_of_the_moving_H_xyz": "H 0.00 0.00 0.00; O 0.93 0.73 0.18; Ga -1.83 -0.79 -0.64; Ga 0.62 1.29 -1.70; Ga 0.21 2.20 1.36; Ga 2.83 -0.08 0.54; O 2.47 -1.78 0.26; O -0.21 2.84 -1.18; O -1.65 2.15 1.49; O -0.73 0.91 -2.89; O -1.81 -0.69 2.67; Ga -2.67 0.68 1.84; O -2.05 -2.60 -0.23; O -3.36 -0.14 0.32", "imaginary_wavenumber_cm⁻¹": 1060}, "end": {"hydrogen_is": "a hydroxyl", "hydrogen": [{"nearest_O_Å": 0.972, "next_O_Å": 2.58, "between_those_O_Å": 2.89, "nearest_O's_metals": "Ga at 1.97 Å (4 O), Ga at 2.13 Å (4 O), Ga at 2.31 Å (4 O)", "Bader_charge_e": 0.59}], "trapped_electrons": {"of_the_highest_filled_level": "Ga with 3 O has 24% (and gains 0.74 e), Ga with 4 O has 16% (and gains 0.51 e)", "closest_of_those_metals": "Ga–Ga at 2.80 Å, against 3.46 in the perfect film"}}, "end_over_the_start_eV": {"r²SCAN": 1.17, "HSE06": 1.19, "DD-PBE0": 1.29, "HISS": 1.47, "HSE06, relaxed": 1.19}, "barrier_eV": {"r²SCAN": 1.64, "HSE06": 1.71, "DD-PBE0": 1.82, "HISS": 2.04, "HSE06, relaxed": 1.71}, "barrier's_range_across_methods": {"eV": 0.4, "percent_of_their_mean": 22}, "zero-point_change_eV": -0.12, "rates": {"100 °C": {"prefactor_THz": 1600.0, "log10_of_the_rate_per_second": {"r²SCAN": -7.0, "HSE06": -7.9, "DD-PBE0": -9.4, "HISS": -12.3, "HSE06, relaxed": -7.9}, "range_in_decades": 5.4, "H's_rate_over_D's": 3.0}, "250 °C": {"prefactor_THz": 560.0, "log10_of_the_rate_per_second": {"r²SCAN": -1.1, "HSE06": -1.7, "DD-PBE0": -2.8, "HISS": -4.9, "HSE06, relaxed": -1.7}, "range_in_decades": 3.8, "H's_rate_over_D's": 2.1}, "400 °C": {"prefactor_THz": 360.0, "log10_of_the_rate_per_second": {"r²SCAN": 2.3, "HSE06": 1.8, "DD-PBE0": 0.9, "HISS": -0.7, "HSE06, relaxed": 1.7}, "range_in_decades": 3.0, "H's_rate_over_D's": 1.8}}}, {"hop": "from H on metal to a hydroxyl", "saddles_on_the_way": 1, "H_moves_Å": [2.33], "film's_change": {"furthest_move": "O by 0.72 Å", "move_over_0.5_Å": "3 O", "bonds_broken": "2 Ga–O", "bonds_made": "1 Ga–O"}, "saddle": {"its_unstable_mode_moves_most": "H", "hydrogen": [{"nearest_O_Å": 1.332, "next_O_Å": 2.55, "between_those_O_Å": 2.82, "nearest_O's_metals": "Ga at 1.86 Å (5 O), Ga at 1.86 Å (4 O)", "its_metals": "Ga at 1.84 Å (3 O)", "Bader_charge_e": 0.18}], "atoms_within_3.5_Å_of_the_moving_H_xyz": "H 0.00 0.00 0.00; O -0.35 0.10 1.28; Ga -0.93 -0.28 -1.56; Ga -1.67 1.32 0.83; O -2.45 0.41 -0.58; O -1.15 -2.10 -1.21; O 2.21 1.56 -0.64; Ga 0.65 0.43 2.81; O -0.63 2.80 0.60; Ga 1.25 2.77 0.49; O 1.26 -2.79 0.47; Ga 0.40 -3.06 -1.15; Ga 1.65 1.83 -2.40", "imaginary_wavenumber_cm⁻¹": 1342}, "end": {"hydrogen_is": "a hydroxyl", "hydrogen": [{"nearest_O_Å": 0.97, "next_O_Å": 2.38, "between_those_O_Å": 3.23, "nearest_O's_metals": "Ga at 1.90 Å (4 O), Ga at 1.91 Å (5 O)", "Bader_charge_e": 0.62}], "trapped_electrons": {"of_the_highest_filled_level": "Ga with 3 O has 28% (and gains 0.81 e), Ga with 4 O has 15% (and gains 0.42 e)", "closest_of_those_metals": "Ga–Ga at 2.77 Å, against 3.46 in the perfect film"}}, "end_over_the_start_eV": {"r²SCAN": 0.76, "HSE06": 0.77, "DD-PBE0": 0.85, "HISS": 0.99, "HSE06, relaxed": 0.76}, "barrier_eV": {"r²SCAN": 1.76, "HSE06": 1.83, "DD-PBE0": 1.92, "HISS": 2.09, "HSE06, relaxed": 1.83}, "barrier's_range_across_methods": {"eV": 0.33, "percent_of_their_mean": 18}, "zero-point_change_eV": -0.09, "rates": {"100 °C": {"prefactor_THz": 1600.0, "log10_of_the_rate_per_second": {"r²SCAN": -8.5, "HSE06": -9.5, "DD-PBE0": -10.8, "HISS": -13.0, "HSE06, relaxed": -9.5}, "range_in_decades": 4.5, "H's_rate_over_D's": 5.0}, "250 °C": {"prefactor_THz": 400.0, "log10_of_the_rate_per_second": {"r²SCAN": -2.3, "HSE06": -3.0, "DD-PBE0": -3.9, "HISS": -5.5, "HSE06, relaxed": -3.1}, "range_in_decades": 3.2, "H's_rate_over_D's": 2.4}, "400 °C": {"prefactor_THz": 240.0, "log10_of_the_rate_per_second": {"r²SCAN": 1.2, "HSE06": 0.7, "DD-PBE0": 0.0, "HISS": -1.3, "HSE06, relaxed": 0.7}, "range_in_decades": 2.5, "H's_rate_over_D's": 2.0}}}]}], "note_on_the_runs": "A run of rough relaxations has up to four, with the time of all and the steps of the longest.", "run_times": ["rough r²SCAN relaxations of a search, in our DFT code, 9 runs (180 atoms): 385 to 668 s each on 8 vCPUs (AMD EPYC).", "rough r²SCAN bands, with their saddles and descents, in our DFT code, 28 runs (180 atoms): 191 to 2,004 s each on 8 vCPUs (AMD EPYC, Intel Xeon).", "r²SCAN saddle search and single point, in our DFT code, 3 runs (180 atoms): 340 to 379 s each on 8 vCPUs (AMD EPYC).", "single points in HSE06, DD-PBE0, HISS, with the search for lower states, in our DFT code, 6 runs (180 atoms): 37 to 55 s each on one H200.", "HSE06 saddle search and single point, in our DFT code, 3 runs (180 atoms): 30 to 33 s each on one H200.", "r²SCAN relaxation and single point, in our DFT code, 3 runs (180 atoms): 263 to 277 s each on 8 vCPUs (AMD EPYC, Intel Xeon).", "HSE06 relaxation and single point, in our DFT code, 3 runs (180 atoms): 25 to 27 s each on one H200.", "the whole cell's rough r²SCAN force constants, by finite differences, in our DFT code, 4 runs (180 atoms): 173 to 258 s each on one H200."]}